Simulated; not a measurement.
{"model": "It's a periodic stack at 0 K, which starts as one domain with abrupt, coherent interfaces, though the search may move their outermost anions. One slab of the electrode joins the film's top to the next image's bottom, which shorts the capacitor. The cell's area is 45.3 Å², each plane has 4 of the film's cations, and the electrodes are strained onto it. The alloy is one ordered arrangement, with the same composition in every layer, so its gap can differ from a random alloy's. Unless a change is named, the film starts stoichiometric, with each face ending in a whole plane of O, one for each outermost cation. Its polar axis is at about 55° to its normal. Polarisation is counted from the cubic fluorite's, with every O kept between its two planes of cations.", "method": "Plane-wave PAW DFT in VASP 6.6.1 at 520 eV, with 4 irreducible k-points, Gaussian smearing of 0.15 eV and no spin. For each face the learned potential PET-MAD proposed structures, from a basin-hopping search of the registry and the outermost atoms' places, at one orientation of the electrode. Where it found several low ones, they were ranked by three DFT steps each, in a film of 4 cation planes whose middle was held as in the bulk. The whole stack's atoms and its third cell vector were then relaxed in r²SCAN+rVV10, with PET-MAD proposing the steps. Every other method is a single point on that structure. In that relaxed stack PET-MAD tried 2 anions to take. After three DFT steps its best starts had 0.00 eV (where the defect left its sort of site), 0.68 eV (where the defect left its sort of site) and 0.47 eV (from the unrelaxed site) (where the defect left its sort of site) over the one that was relaxed in r²SCAN+rVV10, as a neutral cell. The defect repeats every 45 Å² (2.2×10¹⁴ cm⁻²), with its nearest image 7.1 Å away. A defect can trade electrons with the electrodes, and a charged one is then a sheet of charge, which can cost more than a dilute one would. The O goes to O₂ at 0 K, with no zero-point energy or correction of the molecule's binding. Where atoms took each other's sites, the defect is given where it ended. The emptied site is carried with the cation planes beside it. The bands' shifts are those of the electrostatic potential at the cations. A barrier is the distance from the Fermi level to the film's band edge, extrapolated to its outermost cations along the straight line of the electrostatic potential at its middle's atoms, whose slope is the field. In a polar (001) fluorite that line is fitted with a tail from each face, which falls to 31% a plane, so its field is the one that the middle would have without the faces' distortions. r²SCAN+rVV10's edges are those of a crystal that repeats the film's middle, on a Γ-centred mesh and without spin–orbit coupling. A layer's offset is null where it lacks a fifth or more of the bulk's anions.", "known_errors": "These energies have no measured values to be checked against. Faces of nearly the same energy can have very different barriers, and the search can miss a lower one. Between HfO₂, Hf₀.₅Zr₀.₅O₂ and ZrO₂ on one electrode, beyond the usual shift between those films, 30% of the barriers differed by over 0.25 eV (14% of their mean), and the worst by 2.5 eV, which can reverse the change on switching. So such a difference may come from the face that was found, and not from the film or electrode.", "numerical_checks": "The relaxation took 8 DFT points, and left a largest force of 0.029 eV/Å. A single point with spin ended with no moment over 0.05 µB.", "doubts": ["Some of these results are doubtful; see the notes after them."], "the_film's_bulk": {"lattice": "stress-free", "atoms_in_its_cell": 12, "that_cell's_r²SCAN+rVV10_edges_A": [5.245, 5.035, 5.057], "angles_deg": [90.0, 90.0, 90.0], "gaps_eV": {"r²SCAN+rVV10": 4.59, "PBEsol": 4.03, "LDA": 3.97, "RPBE": 4.14, "TASK": 5.33, "HSE06": 5.75}, "the_polar_phase's_r²SCAN+rVV10_polarisation_across_the_film_uC_per_cm2": 31.9, "its_PBEsol_optical_permittivity": 5.31}, "the_electrodes": {"crystal": "hcp Ru", "face": "Ru(0001)", "r²SCAN+rVV10_bulk_a_b_c_A": [2.699, 2.699, 4.255], "principal_strains_to_fit_the_film_percent": [2.6, -0.1], "atomic_planes": 6, "atoms_in_its_first_plane": {"Ru": 7}}, "without_the_defect": {"outcome": "It stays polar, with 109% of the bulk's polarisation across its middle.", "r²SCAN+rVV10_barriers_at_the_bottom_and_top_eV": {"for_electrons": [1.82, 2.02], "for_holes": [2.77, 2.56]}, "r²SCAN+rVV10_upward_field_MV_per_cm": 1.4}, "r²SCAN+rVV10_surroundings": {"the_emptied_site": {"height_above_the_bottom_cation_plane_A": 15.4, "its_nearest_atoms_before_A": "Hf 2.13; Ru 2.16; Zr 2.24; Zr 2.24; O 2.54; O 2.72; O 2.78; O 2.87", "and_after_A": "Hf 2.17; Ru 2.23; O 2.24; Zr 2.29; Zr 2.40; Ru 2.62; O 2.65; Ru 2.81"}, "electrons_that_the_electrode's_own_atoms_gain_at_the_bottom_and_top_by_Bader": [-0.01, 0.88], "cation_planes_from_the_bottom": {"height_A": [0.0, 2.96, 5.91, 8.86, 11.8, 14.74], "cations'_offset_above_their_layer's_anions_A": [0.16, 0.19, 0.18, 0.19, 0.18, 0.33], "that_offset_in_the_bulk_A": [0.17, 0.17, 0.17, 0.17, 0.17, 0.17], "states_at_the_Fermi_level_per_eV_and_cation": [0.094, 0.0055, 0.00026, 0.00047, 0.0092, 0.19], "cations'_mean_Bader_charge_e": [2.57, 2.67, 2.67, 2.67, 2.67, 2.41], "that_offset_without_the_defect_A": [0.16, 0.19, 0.18, 0.18, 0.18, 0.23], "the_defect's_shift_of_the_bands_against_the_Fermi_level_eV": [0.01, 0.04, 0.06, 0.08, 0.03, 0.12]}}, "r²SCAN+rVV10_structure": {"formula": "O47Hf12Zr12Ru42", "cell_A": [[-3.486, 6.227, 0.0], [-7.27, 0.0, 0.0], [1.786, 1.882, 30.721]], "only_these_atoms_are_printed": "those within 4.5 Å of the defect", "the_emptied_site_x_y_z_A": [-6.53, 0.26, 15.4], "atoms_x_y_z_A": "O -5.15 1.32 11.51; Zr -6.98 2.22 11.78; Zr -8.31 5.40 11.86; Hf -4.82 5.49 11.99; O -1.54 1.38 12.66; O -10.13 5.39 12.81; O -3.97 2.90 13.28; O -7.62 6.18 13.78; O -6.57 1.93 13.90; O -4.94 5.63 14.17; O -8.53 3.63 14.23; Zr -3.21 4.26 14.62; Hf -6.76 4.49 14.70; Zr -1.12 1.44 14.78; Hf -4.84 1.49 14.86; O -2.95 2.11 15.36; O -5.07 3.52 15.41; Ru -7.17 5.42 17.36; Ru -5.73 0.91 17.37; Ru -0.96 0.09 17.39; Ru -7.69 2.76 17.40; Ru -2.98 1.86 17.41; Ru -9.68 4.56 17.41; Ru -5.10 3.65 17.43; Ru -7.22 1.25 19.47; Ru -8.67 5.70 19.50"}, "notes_on_the_results": {"doubts": ["The vacancy has moved from the sort of site that it was made on, which a neighbour filled, so its energy and surroundings are those of the site where it ended.", "At one face or both, the electrode's atoms moved by a median of up to 0.5 Å against the film, so the energy includes its sliding or rearranging."]}, "run_times": ["r²SCAN+rVV10 relaxation of the film's bulk crystal in VASP (12 atoms): 830 s on 32 vCPUs (AMD EPYC).", "r²SCAN+rVV10, PBEsol, LDA, RPBE, TASK band edges of the film's bulk crystal in VASP (12 atoms): 117 s on 32 vCPUs (AMD EPYC).", "HSE06 band edges of the film's bulk crystal in VASP (12 atoms): 3,415 s on 32 vCPUs (AMD EPYC).", "r²SCAN+rVV10 Berry phases and PBEsol optical permittivity of the film's bulk crystal in VASP (12 atoms): 938 s on 32 vCPUs (AMD EPYC).", "r²SCAN+rVV10 relaxation of an electrode's bulk crystal in VASP (2 atoms): 217 s on 16 vCPUs (AMD EPYC).", "r²SCAN+rVV10 relaxation and single points of a molecule in VASP (2 atoms): 313 s on 16 vCPUs (AMD EPYC).", "search for an interface's structure with the learned potential PET-MAD, 2 runs (78 atoms): 348 to 415 s each on 32 vCPUs (AMD EPYC).", "first relaxation of a capacitor with the learned potential PET-MAD, 5 runs (90 to 114 atoms): 17 to 27 s each on 8 vCPUs (AMD EPYC, Intel Xeon).", "r²SCAN+rVV10 relaxation of a capacitor in VASP, with steps from PET-MAD, 13 runs (90 to 114 atoms): 1,007 to 4,754 s each on 32 vCPUs (AMD EPYC, Intel Xeon).", "search for a defect's site with the learned potential PET-MAD (114 atoms): 90 s on 32 vCPUs (AMD EPYC).", "r²SCAN+rVV10 single point of a capacitor in VASP, with Bader charges by critic2, 2 runs (113 to 114 atoms): 701 to 1,182 s each on 32 vCPUs (AMD EPYC, Intel Xeon).", "PBEsol, LDA, RPBE single points of a capacitor in VASP, 2 runs (113 to 114 atoms): 815 to 1,193 s each on 32 vCPUs (AMD EPYC).", "PBEsol single point of a capacitor in VASP, 2 runs (113 to 114 atoms): 866 to 1,480 s each on 32 vCPUs (AMD EPYC).", "r²SCAN+rVV10 single point of a capacitor with spin in VASP, 2 runs (113 to 114 atoms): 1,820 to 2,415 s each on 32 vCPUs (AMD EPYC, Intel Xeon).", "TASK single point of a capacitor in VASP (114 atoms): 727 s on 32 vCPUs (Intel Xeon).", "r²SCAN+rVV10 band edges and Berry phase of a crystal that repeats the film's middle in VASP (12 atoms): 73 s on 32 vCPUs (AMD EPYC)."]}